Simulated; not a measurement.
{"material": "P-3m1 CaMg₂As₂(0001) on Pbca HfO₂(010)", "family": "junctions of semiconductors and insulators", "design": {"substrate": "HfO2 Pbca", "film": "CaMg2As2", "fit": 1}, "method": "One abrupt interface between two stoichiometric slabs in vacuum, at 0 K, with the film strained to the substrate. Indices are on the axes of each space group's standard setting. Each crystal was relaxed beforehand in r²SCAN+rVV10 in VASP. The learned potential PET-MAD ranked its faces and endings, and with D3 chose the arrangement, and but for magnetic metals and some other magnets set the film's thinning and inner displacements and each slab's far face, which DFT holds as they are. r²SCAN+rVV10 in our DFT code (PAW, 480 eV, dipole correction) relaxed up to 6 Å on each side of the interface, and the same atoms of each slab alone, for up to three pairs of endings. The values are those of the pair with the highest work of separation less the cost of its two cuts, which is the potential's less what the bare slabs gain in DFT. Band edges are those of the unstrained bulk crystals in HSE06, plus any spin–orbit shift from r²SCAN in VASP, lined up by the atoms' potentials in each slab's middle, and followed to the interface along any field there.", "check_against_measurements": {"summary": "The valence offsets were compared with published measurements on 103 pairs, whatever face was measured, and the conduction offsets on 40, many of them derived from measured gaps. They were 0.91 and 0.93 eV off (root mean square). Half of the valence offsets were within 0.38 eV, but 19 missed by over 1 eV, and the worst by 3.9 eV. Sorted afterwards, those with a face that is said to be made neutral by a partly filled plane, or with a warning of a field, did no better than predicting no change, and those with a gap of over 6 eV were about 1.2 eV off. The work and the dipole are unchecked. About a fifth of the library was added after this comparison: most of its magnets, ordered alloys and semimetals, every crystal of over 24 atoms, and those with Pr, Nd or a noble gas.", "properties": {"valence offset": {"bar": "missed, with a mean error in a change of 0.92 eV, against a bar of 0.35 and 1.76 for predicting no change", "least_change_taken_as_resolved": "0.95 eV"}, "conduction offset": {"bar": "missed, with a mean error in a change of 0.70 eV, against a bar of 0.35 and 1.42 for predicting no change", "least_change_taken_as_resolved": "0.95 eV"}}}, "warnings": ["Nothing tests how far the two crystals would react in time, or whether this interface could be grown. Other faces, endings or oxygen contents can give very different values."], "substrate": {"formula": "HfO2", "space_group": "Pbca", "lattice_lengths_A": [5.037, 9.968, 5.214], "face": "(010)", "cells_in_the_ending": 1, "outer_planes_before_relaxing": "O₂, Hf₂ at 0.9 Å, O₂ at 1.8 Å, O₂ at 2.3 Å", "on_the_relaxed_bare_face": "each element's outermost atom lies at a depth of 0.0 Å for O and 1.0 Å for Hf", "hse06_gap_eV": 6.01, "r2scan_rvv10_gap_without_spin_orbit_coupling_eV": 4.88, "spin_orbit_coupling_included": true, "bare_ionisation_energy_eV": 8.65, "bare_electron_affinity_eV": 2.64}, "film": {"formula": "CaMg2As2", "space_group": "P-3m1", "lattice_lengths_A": [4.335, 4.335, 7.099], "face": "(0001)", "cells_in_the_ending": 1, "outer_planes_before_relaxing": "Mg, As at 0.8 Å, Ca at 2.6 Å", "on_the_relaxed_bare_face": "each element's outermost atom lies at a depth of 0.0 Å for Mg, 0.7 Å for As and 2.5 Å for Ca", "note": "The lattice lengths are the unstrained crystal's, and the bare levels the strained film's.", "hse06_gap_eV": 1.84, "r2scan_rvv10_gap_without_spin_orbit_coupling_eV": 1.64, "spin_orbit_coupling_included": true, "bare_ionisation_energy_eV": 3.72, "bare_electron_affinity_eV": 1.88}, "fit": "5 cells of CaMg₂As₂(0001) on 3 of HfO₂(010), with [1-100] along [10-1], in 78.8 Å² and 219 atoms; the film is strained by +1.0% and −4.1% in the plane and +1.1% along its normal", "values": {"valence_offset_eV": 4.14, "conduction_offset_eV": -0.03, "work_of_separation_J_per_m2": 1.25, "shortest_distance_across_A": 1.94, "interface_dipole_eV": -0.79, "alignment": "between types I and II, as the two conduction edges are nearly level"}, "standard_errors": {}, "definitions": {"valence_offset_eV": "The film's valence edge less the substrate's.", "conduction_offset_eV": "The film's conduction edge less the substrate's.", "work_of_separation_J_per_m2": "The energy to part the interface into two relaxed slabs, with the film still strained.", "shortest_distance_across_A": "The shortest distance between an atom of the substrate and one of the film.", "interface_dipole_eV": "How far joining raises the film's levels against the substrate's, from where a common vacuum level puts them."}, "search": ["the learned potential PET-MAD, with D3's dispersion, relaxed 32 placings, and has a work of separation of 1.35 J/m² for this one", "HfO₂ ends, before relaxing and in one cell of its face, in O₂, Hf₂ at 0.9 Å, O₂ at 1.8 Å, O₂ at 2.3 Å", "CaMg₂As₂ ends, before relaxing and in one cell of its face, in Mg, As at 0.8 Å, Ca at 2.6 Å"], "other_endings": [], "bonding": "shortest distance across 1.94 Å (Mg–O, the film's atom first); contacts within 1.17 times their covalent radii and 0.7 Å of both atoms' shortest: Mg–O 7.6 per nm² at 1.94–2.31 Å, As–Hf 2.5 per nm² at 2.92–3.34 Å, Mg–Hf 1.3 per nm² at 3.57 Å", "structure": {"cell_A": [[5.037, 5.214, 0.0], [-10.074, 5.214, 0.0], [0.0, 0.0, 53.76]], "symbols": "O O Hf Hf O O O O Hf Hf O O O O Hf Hf O O O O Hf Hf O O O O Hf Hf O O O O Hf Hf O O O O Hf Hf O O O O Hf Hf O O O O Hf Hf O O O O Hf Hf O O O O Hf Hf O O O O Hf Hf O O O O Hf Hf O O O O Hf Hf O O O O Hf Hf O O O O Hf Hf O O O O Hf Hf O O O O Hf Hf O O O O Hf Hf O O O O Hf Hf O O O O Hf Hf O O O O Hf Hf O O O O Hf Hf O O O O Hf Hf O O Mg As Ca As Mg Mg As Ca As Mg Mg As Ca As Mg Mg As Ca As Mg Mg As Ca As Mg Mg As Ca As Mg Mg As Ca As Mg Mg As Ca As Mg Mg As Ca As Mg Mg As Ca As Mg Mg As Ca As Mg Mg As Ca As Mg Mg As Ca As Mg Mg As Ca As Mg Mg As Ca As Mg", "substrate_atoms": 144, "positions_from_the_learned_potential_A": [[-5.5, 4.41, 6.68], [-2.98, 8.63, 6.68], [-1.35, 8.16, 7.69], [-8.9, 4.88, 7.68], [-2.55, 6.41, 8.49], [-5.07, 6.62, 8.49], [-7.52, 3.92, 9.11], [-5.0, 3.9, 9.11], [-3.77, 7.59, 9.94], [-1.25, 5.45, 9.94], [-4.4, 5.87, 10.88], [-1.88, 7.16, 10.89], [-6.9, 4.57, 11.7], [-4.38, 8.46, 11.7], [-1.23, 8.0, 12.64], [-8.79, 5.03, 12.64], [-0.01, 6.46, 13.55], [-2.53, 6.58, 13.55], [-5.02, 9.19, 14.02], [-2.51, 9.06, 14.02], [-3.81, 7.64, 14.94], [-1.29, 5.4, 14.94], [-3.18, 5.86, 15.87], [-0.66, 7.18, 15.87], [-5.7, 4.57, 16.69], [-3.18, 8.47, 16.69], [-1.29, 8.0, 17.62], [-8.84, 5.03, 17.62], [-2.51, 6.46, 18.54], [-5.02, 6.58, 18.54], [-7.57, 3.97, 19.01], [-5.05, 3.85, 19.01], [-3.75, 7.64, 19.92], [-1.23, 5.4, 19.92], [-4.4, 5.87, 20.89], [-1.89, 7.16, 20.91], [-6.93, 4.55, 21.71], [-4.42, 8.49, 21.69], [-1.24, 8.0, 22.62], [-8.81, 4.98, 22.62], [0.04, 6.47, 23.51], [-2.47, 6.5, 23.57], [-5.05, 9.21, 24.14], [-2.53, 9.01, 24.08], [-3.75, 7.45, 24.97], [-1.24, 5.4, 25.07], [-2.99, 5.84, 25.93], [-0.59, 7.2, 25.76], [-5.5, 9.62, 6.68], [2.06, 3.42, 6.68], [-6.38, 8.16, 7.69], [1.17, 4.88, 7.68], [-7.59, 6.41, 8.49], [-0.03, 1.41, 8.49], [2.56, 3.92, 9.11], [-5.0, 9.11, 9.11], [1.27, 2.38, 9.94], [-6.28, 5.45, 9.94], [0.63, 0.66, 10.88], [-6.92, 7.16, 10.89], [3.17, 4.57, 11.7], [0.65, 3.25, 11.7], [-6.27, 8.0, 12.64], [1.29, 5.03, 12.64], [-5.05, 6.46, 13.55], [-7.57, 6.58, 13.55], [0.01, 3.97, 14.02], [2.53, 3.85, 14.02], [1.23, 2.42, 14.94], [-6.33, 5.4, 14.94], [-8.22, 5.86, 15.87], [-5.7, 7.18, 15.87], [4.37, 4.57, 16.69], [1.86, 3.25, 16.69], [-6.33, 8.0, 17.62], [1.23, 5.03, 17.62], [-7.54, 6.46, 18.54], [0.01, 1.36, 18.54], [2.51, 3.97, 19.01], [-5.05, 9.06, 19.01], [1.29, 2.42, 19.92], [-6.27, 5.4, 19.92], [-9.43, 5.86, 20.9], [-6.9, 7.18, 20.89], [3.15, 4.57, 21.72], [0.64, 3.26, 21.68], [-6.27, 8.06, 22.62], [1.26, 5.0, 22.6], [-4.99, 6.56, 23.5], [-7.55, 6.58, 23.48], [-0.01, 3.97, 24.01], [2.5, 3.86, 24.17], [1.18, 2.35, 24.9], [-6.38, 5.49, 24.76], [-8.05, 5.95, 25.86], [-5.39, 6.7, 25.98], [-0.46, 4.41, 6.68], [-2.98, 3.42, 6.68], [-1.35, 2.94, 7.69], [-3.86, 4.88, 7.68], [2.49, 6.41, 8.49], [-0.03, 6.62, 8.49], [-2.48, 3.92, 9.11], [0.04, 3.9, 9.11], [-3.77, 2.38, 9.94], [3.79, 5.45, 9.94], [0.63, 5.87, 10.88], [-1.88, 1.95, 10.89], [-1.86, 4.57, 11.7], [-4.38, 3.25, 11.7], [-1.23, 2.79, 12.64], [-3.75, 5.03, 12.64], [-0.01, 1.24, 13.55], [-2.53, 1.36, 13.55], [-5.02, 3.97, 14.02], [-2.51, 3.85, 14.02], [-3.81, 2.42, 14.94], [3.75, 5.4, 14.94], [1.86, 5.86, 15.87], [-0.66, 1.96, 15.87], [-0.66, 4.57, 16.69], [-3.18, 3.25, 16.69], [-1.29, 2.79, 17.62], [-3.81, 5.03, 17.62], [2.53, 6.46, 18.54], [0.01, 6.58, 18.54], [-2.53, 3.97, 19.01], [-0.01, 3.85, 19.01], [-3.75, 2.42, 19.92], [3.81, 5.4, 19.92], [0.64, 5.87, 20.89], [-1.87, 1.95, 20.88], [-1.88, 4.56, 21.68], [-4.39, 3.26, 21.71], [-1.24, 2.82, 22.6], [-3.73, 5.04, 22.61], [0.02, 1.28, 23.51], [-2.5, 1.31, 23.48], [-5.04, 4.06, 24.02], [-2.51, 3.81, 24.06], [-3.86, 2.4, 24.82], [3.71, 5.55, 24.88], [2.19, 6.4, 25.99], [-0.42, 1.81, 25.91], [-6.91, 6.68, 47.08], [-4.56, 5.94, 46.42], [-6.24, 4.23, 44.57], [-6.92, 6.67, 42.8], [-4.57, 5.94, 41.96], [-6.91, 6.69, 40.06], [-4.57, 5.95, 39.23], [-6.25, 4.23, 37.42], [-6.92, 6.67, 35.62], [-4.57, 5.94, 34.79], [-6.91, 6.69, 32.88], [-4.54, 5.94, 32.09], [-6.22, 4.24, 30.23], [-6.88, 6.68, 28.92], [-4.44, 5.96, 27.58], [0.14, 4.6, 47.08], [2.49, 3.86, 46.42], [0.81, 2.15, 44.57], [0.14, 4.59, 42.8], [2.48, 3.85, 41.96], [0.14, 4.6, 40.06], [2.49, 3.86, 39.23], [0.81, 2.14, 37.42], [0.14, 4.59, 35.62], [2.48, 3.85, 34.79], [0.14, 4.6, 32.88], [2.46, 3.88, 32.08], [0.76, 2.04, 30.34], [-0.06, 4.45, 27.65], [2.44, 3.76, 28.03], [4.17, 5.64, 47.08], [-8.59, 4.9, 46.42], [-5.23, 8.4, 44.57], [4.17, 5.63, 42.8], [-8.6, 4.9, 41.96], [4.17, 5.64, 40.06], [-8.6, 4.91, 39.23], [-5.24, 8.4, 37.42], [4.17, 5.63, 35.62], [-8.6, 4.9, 34.79], [4.17, 5.64, 32.88], [-8.59, 4.9, 32.13], [-5.15, 8.4, 30.33], [4.18, 5.47, 28.7], [-8.53, 5.22, 27.65], [-2.88, 7.72, 47.08], [-0.53, 6.99, 46.42], [-2.21, 5.28, 44.57], [-2.89, 7.72, 42.8], [-0.54, 6.98, 41.96], [-2.89, 7.73, 40.06], [-0.54, 6.99, 39.23], [-2.22, 5.27, 37.42], [-2.89, 7.72, 35.62], [-0.54, 6.98, 34.79], [-2.89, 7.73, 32.88], [-0.54, 6.98, 32.04], [-2.22, 5.26, 30.14], [-2.96, 7.93, 28.37], [-0.6, 7.14, 27.7], [-3.89, 3.55, 47.08], [-1.54, 2.81, 46.42], [1.82, 6.32, 44.57], [-3.89, 3.55, 42.8], [-1.55, 2.81, 41.96], [-3.89, 3.56, 40.06], [-1.54, 2.82, 39.23], [1.81, 6.31, 37.42], [-3.89, 3.55, 35.62], [-1.55, 2.81, 34.79], [-3.89, 3.56, 32.88], [-1.55, 2.83, 32.06], [1.81, 6.39, 30.25], [-3.83, 3.54, 28.48], [-1.68, 2.31, 27.39]], "relaxed_positions_A": [[-5.5, 4.41, 6.68], [-2.98, 8.63, 6.68], [-1.35, 8.16, 7.69], [-8.9, 4.88, 7.68], [-2.55, 6.41, 8.49], [-5.07, 6.62, 8.49], [-7.52, 3.92, 9.11], [-5.0, 3.9, 9.11], [-3.77, 7.59, 9.94], [-1.25, 5.45, 9.94], [-4.4, 5.87, 10.88], [-1.88, 7.16, 10.89], [-6.9, 4.57, 11.7], [-4.38, 8.46, 11.7], [-1.23, 8.0, 12.64], [-8.79, 5.03, 12.64], [-0.01, 6.46, 13.55], [-2.53, 6.58, 13.55], [-5.02, 9.19, 14.02], [-2.51, 9.06, 14.02], [-3.81, 7.64, 14.94], [-1.29, 5.4, 14.94], [-3.18, 5.86, 15.87], [-0.66, 7.18, 15.87], [-5.7, 4.57, 16.69], [-3.18, 8.47, 16.69], [-1.29, 8.0, 17.62], [-8.84, 5.03, 17.62], [-2.51, 6.46, 18.54], [-5.02, 6.58, 18.54], [-7.57, 3.97, 19.01], [-5.05, 3.85, 19.01], [-3.75, 7.64, 19.92], [-1.23, 5.4, 19.92], [-4.37, 5.86, 20.85], [-1.87, 7.17, 20.87], [-6.91, 4.55, 21.69], [-4.4, 8.48, 21.67], [-1.23, 7.99, 22.63], [-8.81, 4.98, 22.62], [0.05, 6.47, 23.49], [-2.47, 6.52, 23.52], [-5.05, 9.21, 24.1], [-2.53, 9.01, 24.03], [-3.72, 7.45, 25.0], [-1.24, 5.38, 25.06], [-3.01, 5.8, 25.86], [-0.64, 7.2, 25.7], [-5.5, 9.62, 6.68], [2.06, 3.42, 6.68], [-6.38, 8.16, 7.69], [1.17, 4.88, 7.68], [-7.59, 6.41, 8.49], [-0.03, 1.41, 8.49], [2.56, 3.92, 9.11], [-5.0, 9.11, 9.11], [1.27, 2.38, 9.94], [-6.28, 5.45, 9.94], [0.63, 0.66, 10.88], [-6.92, 7.16, 10.89], [3.17, 4.57, 11.7], [0.65, 3.25, 11.7], [-6.27, 8.0, 12.64], [1.29, 5.03, 12.64], [-5.05, 6.46, 13.55], [-7.57, 6.58, 13.55], [0.01, 3.97, 14.02], [2.53, 3.85, 14.02], [1.23, 2.42, 14.94], [-6.33, 5.4, 14.94], [-8.22, 5.86, 15.87], [-5.7, 7.18, 15.87], [4.37, 4.57, 16.69], [1.86, 3.25, 16.69], [-6.33, 8.0, 17.62], [1.23, 5.03, 17.62], [-7.54, 6.46, 18.54], [0.01, 1.36, 18.54], [2.51, 3.97, 19.01], [-5.05, 9.06, 19.01], [1.29, 2.42, 19.92], [-6.27, 5.4, 19.92], [-9.41, 5.85, 20.86], [-6.88, 7.19, 20.86], [3.17, 4.57, 21.69], [0.66, 3.26, 21.66], [-6.26, 8.06, 22.63], [1.27, 5.01, 22.6], [-5.0, 6.55, 23.47], [-7.54, 6.59, 23.44], [-0.01, 3.98, 23.97], [2.51, 3.86, 24.12], [1.18, 2.36, 24.88], [-6.38, 5.49, 24.75], [-8.11, 5.93, 25.78], [-5.41, 6.74, 25.93], [-0.46, 4.41, 6.68], [-2.98, 3.42, 6.68], [-1.35, 2.94, 7.69], [-3.86, 4.88, 7.68], [2.49, 6.41, 8.49], [-0.03, 6.62, 8.49], [-2.48, 3.92, 9.11], [0.04, 3.9, 9.11], [-3.77, 2.38, 9.94], [3.79, 5.45, 9.94], [0.63, 5.87, 10.88], [-1.88, 1.95, 10.89], [-1.86, 4.57, 11.7], [-4.38, 3.25, 11.7], [-1.23, 2.79, 12.64], [-3.75, 5.03, 12.64], [-0.01, 1.24, 13.55], [-2.53, 1.36, 13.55], [-5.02, 3.97, 14.02], [-2.51, 3.85, 14.02], [-3.81, 2.42, 14.94], [3.75, 5.4, 14.94], [1.86, 5.86, 15.87], [-0.66, 1.96, 15.87], [-0.66, 4.57, 16.69], [-3.18, 3.25, 16.69], [-1.29, 2.79, 17.62], [-3.81, 5.03, 17.62], [2.53, 6.46, 18.54], [0.01, 6.58, 18.54], [-2.53, 3.97, 19.01], [-0.01, 3.85, 19.01], [-3.75, 2.42, 19.92], [3.81, 5.4, 19.92], [0.66, 5.86, 20.85], [-1.86, 1.96, 20.84], [-1.87, 4.56, 21.66], [-4.37, 3.25, 21.68], [-1.24, 2.82, 22.6], [-3.72, 5.04, 22.61], [0.03, 1.28, 23.47], [-2.49, 1.31, 23.47], [-5.05, 4.06, 23.99], [-2.51, 3.8, 24.02], [-3.87, 2.4, 24.85], [3.72, 5.54, 24.89], [2.15, 6.34, 25.96], [-0.48, 1.89, 25.82], [-6.94, 6.67, 47.05], [-4.59, 5.93, 46.39], [-6.27, 4.22, 44.54], [-6.95, 6.66, 42.77], [-4.6, 5.93, 41.93], [-6.94, 6.68, 40.03], [-4.6, 5.94, 39.2], [-6.27, 4.22, 37.39], [-6.95, 6.67, 35.59], [-4.6, 5.93, 34.76], [-6.94, 6.68, 32.85], [-4.57, 5.92, 32.03], [-6.28, 4.24, 30.18], [-6.93, 6.7, 28.82], [-4.55, 5.99, 27.57], [0.11, 4.59, 47.05], [2.46, 3.85, 46.39], [0.78, 2.14, 44.54], [0.11, 4.58, 42.77], [2.45, 3.84, 41.93], [0.11, 4.59, 40.03], [2.46, 3.86, 39.2], [0.78, 2.13, 37.39], [0.11, 4.58, 35.59], [2.45, 3.84, 34.76], [0.11, 4.59, 32.85], [2.43, 3.87, 32.02], [0.75, 2.0, 30.33], [-0.09, 4.48, 27.58], [2.41, 3.75, 27.92], [4.14, 5.63, 47.05], [-8.62, 4.89, 46.39], [-5.26, 8.4, 44.54], [4.14, 5.62, 42.77], [-8.63, 4.89, 41.93], [4.14, 5.63, 40.03], [-8.63, 4.9, 39.2], [-5.27, 8.39, 37.39], [4.14, 5.62, 35.59], [-8.63, 4.89, 34.76], [4.14, 5.63, 32.85], [-8.62, 4.89, 32.08], [-5.2, 8.39, 30.28], [4.13, 5.45, 28.56], [-8.57, 5.22, 27.59], [-2.91, 7.71, 47.05], [-0.56, 6.98, 46.39], [-2.24, 5.27, 44.54], [-2.92, 7.71, 42.77], [-0.57, 6.97, 41.93], [-2.91, 7.72, 40.03], [-0.57, 6.98, 39.2], [-2.25, 5.26, 37.39], [-2.92, 7.71, 35.59], [-0.57, 6.97, 34.76], [-2.91, 7.72, 32.85], [-0.58, 6.97, 31.96], [-2.28, 5.24, 30.13], [-3.01, 7.96, 28.23], [-0.66, 7.14, 27.64], [-3.92, 3.54, 47.05], [-1.57, 2.81, 46.39], [1.79, 6.31, 44.54], [-3.92, 3.54, 42.77], [-1.58, 2.8, 41.93], [-3.92, 3.55, 40.03], [-1.57, 2.81, 39.2], [1.78, 6.3, 37.39], [-3.92, 3.54, 35.59], [-1.58, 2.8, 34.76], [-3.92, 3.55, 32.85], [-1.58, 2.83, 31.99], [1.79, 6.38, 30.21], [-3.87, 3.55, 28.31], [-1.69, 2.35, 27.36]], "largest_force_eV_per_A": 0.06}, "run_times": ["structure search with the learned potential PET-MAD and D3 (219 atoms): 347 s on 16 vCPUs (Intel Xeon).", "r²SCAN+rVV10 potentials and edges of a bulk crystal in our DFT code, 2 runs (5 to 24 atoms): 8 to 12 s each on 16 vCPUs (AMD EPYC, Intel Xeon).", "HSE06 band edges of a bulk crystal in our DFT code (24 atoms): 25 s on 60 vCPUs (AMD EPYC).", "HSE06 band edges of a bulk crystal in our DFT code (5 atoms): 8 s on 16 vCPUs (AMD EPYC).", "r²SCAN+rVV10 relaxation of a slab in our DFT code, 3 runs (75 to 219 atoms): 45 to 939 s each on 16 vCPUs (AMD EPYC, Intel Xeon).", "r²SCAN+rVV10 single point of a slab in our DFT code, 3 runs (75 to 219 atoms): 44 to 566 s each on 16 vCPUs (AMD EPYC)."]}